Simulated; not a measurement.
{"series": "Adsorption of compounds of Al on GaN(0001), with three Cl for every four top Ga atoms", "what_changes": "the ligands", "about": "These values are gathered from the members' own records, and the series may have further members that aren't given here. A pair of members is compared in the methods that have both. The methods disagree on it if two put it in opposite orders, each by more than any stated margin, and it's otherwise too close to tell if one is within that margin. Signs are counted likewise. A percentage is null where the mean size is within the margin. Agreement between methods doesn't show that they're right.", "quantities": [{"quantity": "adsorption energy, in eV", "methods_and_checks": ["Plane-wave PAW DFT, with one adsorbate in a periodic slab's cell. A learned potential proposed the poses, r²SCAN+rVV10 relaxed the best, and the other functionals took its lowest structure, which they relaxed again on metals and left as it was elsewhere, so another form may be lower in them. Each value is for the lowest structure found in which the adsorbate stays whole, counted from the clean slab and the free adsorbate, and is negative for binding. A member that reacted in every start, or in effect in its lowest structure, is missing. Reactions weren't searched for and no barrier was calculated, so a member with no remark on a lower product may be only metastable too. Members can also differ in their cell, as each one's coverage shows, and unlike surfaces in their slab's thickness and in how fully they're ended."], "members": [{"member": "AlCl3", "note": "1.0 per nm²; Al bonded to the surface's Cl at 2.54 Å; counted from the monomer, though its vapour can be largely dimers; its class is unchecked against measurements", "r²SCAN+rVV10": -0.58, "rev-vdW-DF2": -0.49, "RPBE-D3": -0.41, "HSE06-D3": -0.7, "ωB97M-V": -0.6}, {"member": "AlMe2Cl", "note": "1.0 per nm²; C bonded to the surface's Ga at 2.00 Å, with 2 Ga–Cl bonds of the slab opened; counted from the monomer, though its vapour can be largely dimers; the search also met a lower product of a reaction, at -0.90 eV in r²SCAN+rVV10; its class is unchecked against measurements", "r²SCAN+rVV10": -0.72, "rev-vdW-DF2": -0.42, "RPBE-D3": -0.49, "HSE06-D3": -0.89, "ωB97M-V": -0.81}, {"member": "AlMe3", "note": "1.0 per nm²; C bonded to the surface's Ga at 1.99 Å, with 2 Ga–Cl bonds of the slab opened; counted from the monomer, though its vapour can be largely dimers; the search also met a lower product of a reaction, at -1.12 eV in r²SCAN+rVV10; its class is unchecked against measurements", "r²SCAN+rVV10": -0.94, "rev-vdW-DF2": -0.66, "RPBE-D3": -0.73, "HSE06-D3": -1.1, "ωB97M-V": -1.05}], "agreement": {"margin": 0.05, "all methods": {"on_each_member's_sign": {"agree": 3, "disagree": 0}, "on_each_pair's_order": {"agree": 2, "disagree": 1}}, "rev-vdW-DF2 against r²SCAN+rVV10": {"on_each_member's_sign": {"agree": 3, "disagree": 0}, "on_each_pair's_order": {"agree": 2, "disagree": 1}, "mean_difference": 0.223, "mean_absolute_difference_as_percent_of_the_mean_size": 29.9, "mean_absolute_difference_in_changes_between_members_as_percent_of_their_mean_size": 58.3}, "RPBE-D3 against r²SCAN+rVV10": {"on_each_member's_sign": {"agree": 3, "disagree": 0}, "on_each_pair's_order": {"agree": 3, "disagree": 0}, "mean_difference": 0.203, "mean_absolute_difference_as_percent_of_the_mean_size": 27.2, "mean_absolute_difference_in_changes_between_members_as_percent_of_their_mean_size": 16.7}, "HSE06-D3 against r²SCAN+rVV10": {"on_each_member's_sign": {"agree": 3, "disagree": 0}, "on_each_pair's_order": {"agree": 3, "disagree": 0}, "mean_difference": -0.15, "mean_absolute_difference_as_percent_of_the_mean_size": 20.1, "mean_absolute_difference_in_changes_between_members_as_percent_of_their_mean_size": 13.9}, "ωB97M-V against r²SCAN+rVV10": {"on_each_member's_sign": {"agree": 3, "disagree": 0}, "on_each_pair's_order": {"agree": 3, "disagree": 0}, "mean_difference": -0.0733, "mean_absolute_difference_as_percent_of_the_mean_size": 9.8, "mean_absolute_difference_in_changes_between_members_as_percent_of_their_mean_size": 25.0}}}]}